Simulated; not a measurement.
{"title": "Native point defects in PtAl", "crystal": {"formula": "PtAl", "structure": "B20", "space group": "P2_13 (198)", "r²SCAN conventional cell's edges in Å, and its angles": [4.88, 4.88, 4.88, 90.0, 90.0, 90.0]}, "method": "Plane-wave PAW DFT in our DFT code, in a periodic cell of 128 sites, at the perfect crystal's lattice at 0 K, with no spin–orbit coupling or zero-point energy. The learned potential PET-MAD proposed the starting structures, and gives none of the values. Structures and vibrations are r²SCAN's, without spin, with 0.25 eV of Gaussian smearing and k-points about 0.23 Å⁻¹ apart. Energies are single points on an interpolated mesh that is three times as fine, extrapolated from 0.15 eV of smearing to none, each with a search for lower electronic and magnetic states at 0.32 Å⁻¹. PBEsol and RPBE take those structures, scaled to their own volumes of the crystal. The smooth cutoff's middle is 570 eV in r²SCAN and 360 eV in the others. Each energy is corrected to zero pressure, by r²SCAN's stress and bulk modulus. The vibrations of 1 higher form were run separately, in 11 minutes on an H100, and aren't among its listed runs.", "lab_check": "This method missed its lab check. The main method differed from the measured values of 12 energies of vacancies' formation and migration by 12% on average; 5 elements' activation energies of self-diffusion by 3% on average; 5 elements' diffusion coefficients at high temperatures by a factor of 6.9 on average (all too low); 7 tracers' activation energies in compounds by 27% on average (5 too high); and 4 tracers' diffusion coefficients in compounds by a factor of 110 on average (all too low). Those are in Al, Co, Cu, Mo, MoSi2, Ni2Si, Ni3Al, NiAl, TiAl and W, and we found no firm value for Ru, Rh or Ir. Only the compounds' tracers were outside our limits. Compounds were taken as exactly stoichiometric, though a slight excess of one element can move their energies by more than these misses.", "our_tests": "In r²SCAN, in five or six crystals of high symmetry, cells of over twice the size moved 24 single defects' formation energies by 2% on average (0.13 eV at most), and 10 vacancies' barriers by 2% (0.08 eV). One of those cells' 9 searches for an interstitial missed its lowest form, by 0.2 eV. Denser k-points moved such energies by under 1% on average, and prefactors by up to threefold. A second search, on another potential, repeated 20 of 20 defects' barriers, and VASP's single points differed on 13 by under 1% on average (0.04 eV at most). A search can still miss a lower form or route. ", "about": "Defects are dilute and in equilibrium, which a real film may be far from at 400 °C or less. All methods take their entropies from r²SCAN's classical harmonic vibrations, with any under 1.0 THz raised to that, and with an even thermal expansion to first order. Electrons' and spins' entropies are left out. A compound's formation energies are effective ones: the slope of the Arrhenius plot of a defect's number at 300 °C, at a fixed composition, which is about zero for the defect that holds an excess. An excess of either element is held in solution, though a real crystal may shed it as another phase. Lengths are in Å, volumes in Å³, charges in e and moments in μB. Bader charges are rough, and are left out where the program found their basins unstable.", "search": "Each unlike site's vacancy or antisite was shaken, and an extra atom was tried in the holes and as dumbbells. DFT relaxed the lowest few of each. A compound's vacancy may fall lower by taking in an atom of the other element, which isn't sought here.", "supercell": [[9.7591, 9.7591, 0.0], [9.7591, 0.0, 9.7591], [9.7591, -9.7591, 0.0]], "perfect crystal, in r²SCAN": {"Al": {"mean Bader charge": 2.21, "mean Bader volume": 4.8}, "Pt": {"mean Bader charge": -2.21, "mean Bader volume": 24.3}}, "sets of far-apart defects that keep the composition, eV": {"the vacancies of one formula unit": {"r²SCAN": 3.2, "PBEsol": 3.38, "RPBE": 2.88}, "one antisite of each kind": {"r²SCAN": 3.98, "PBEsol": 3.85, "RPBE": 3.56}, "Pt's vacancy and interstitial": {"r²SCAN": 5.69, "PBEsol": 5.7, "RPBE": 5.1}, "Al's vacancy and interstitial": {"r²SCAN": 6.88, "PBEsol": 6.93, "RPBE": 6.18}}, "defects": [{"defect": "Al vacancy", "stoichiometric": {"effective formation energy, eV": {"r²SCAN": 1.65, "PBEsol": 1.83, "RPBE": 1.47}, "log10 of its share of the sites at 400 °C": {"r²SCAN": -12.1, "PBEsol": -13.4, "RPBE": -10.7}}, "0.2 at.% more Al": {"effective formation energy, eV": {"r²SCAN": 2.86, "PBEsol": 2.97, "RPBE": 2.55}, "log10 of its share of the sites at 400 °C": {"r²SCAN": -18.8, "PBEsol": -19.6, "RPBE": -16.4}}, "0.2 at.% more Pt": {"effective formation energy, eV": {"r²SCAN": 0.87, "PBEsol": 1.05, "RPBE": 0.77}, "log10 of its share of the sites at 400 °C": {"r²SCAN": -7.8, "PBEsol": -9.1, "RPBE": -7.0}}, "r²SCAN relaxation volume": -4.6, "in r²SCAN": {"parts": [{"part": "Al vacancy", "neighbours": {"Pt": "1 at 2.57, 3 at 2.59, 3 at 2.65", "Al": "3 at 2.94, 3 at 2.95"}, "neighbours in the perfect cell": {"Pt": "6 at 2.61, 1 at 2.63", "Al": "6 at 3.02"}, "neighbours' mean Bader charges": {"Pt": -2.0, "Al": 2.2}}]}, "structure": {"elements, in order": "Al63Pt64", "positions": [[3.2077, 0.7948, 1.6955], [11.4546, -6.5515, 0.7943], [20.3125, 1.6957, 3.2081], [8.9884, -0.757, 4.1179], [8.0836, -4.1202, 1.6765], [6.5578, -1.674, 0.7619], [15.4002, 6.5679, 3.1988], [8.9918, 4.119, 4.118], [8.0728, 0.7651, 1.6803], [6.5502, 3.2028, 0.7753], [5.6092, 1.7533, 3.2215], [18.7608, -5.643, 9.0004], [8.0722, 0.7618, 6.5525], [16.2728, -6.5316, 5.5961], [25.1571, 1.6775, 8.0782], [18.7593, -0.7577, 4.116], [8.0779, 5.6386, 1.6773], [16.3115, -1.6868, 0.7616], [15.355, -3.245, 3.2275], [13.8768, -0.7675, 4.119], [12.9802, -4.1498, 1.7531], [11.439, -1.6865, 0.765], [10.5345, -3.2091, 3.203], [13.8751, -0.7587, 9.0013], [12.9869, -4.1633, 6.5149], [11.4365, -1.6813, 5.6382], [20.2799, 6.5523, 8.072], [13.8786, 4.1193, 4.1191], [12.9601, 0.7548, 1.6828], [11.442, 3.2014, 0.755], [10.5139, 1.6829, 3.2014], [13.878, 4.1091, 9.0175], [12.962, 0.7567, 6.5576], [11.4355, 3.2025, 5.6455], [10.5159, 1.6814, 8.0824], [13.8682, 9.0178, 4.119], [12.9617, 5.6457, 1.6765], [11.4403, 8.0826, 0.7566], [10.5159, 6.5579, 3.2027], [23.636, -0.7707, 9.0022], [12.9582, 5.6409, 6.5677], [21.1947, -1.6756, 5.6389], [20.2802, -3.2012, 8.085], [18.7539, -0.7643, 8.9951], [17.8222, -4.1277, 6.5432], [16.3023, -1.696, 5.6312], [15.3904, -3.2159, 8.0632], [18.777, 4.1186, 4.1094], [17.8416, 0.7567, 1.6813], [16.3172, 3.2029, 0.7566], [15.4045, 1.6766, 3.2026], [18.7614, 4.118, 8.9885], [17.8439, 0.762, 6.5581], [16.327, 3.1987, 5.6411], [15.3981, 1.6763, 8.0833], [18.7555, 8.9962, 8.996], [17.8433, 5.6344, 6.5538], [16.3129, 8.0841, 5.6345], [15.3939, 6.5539, 8.0836], [23.6372, 4.1181, 8.9923], [22.7208, 0.7756, 6.5504], [21.2714, 3.2219, 5.6096], [20.2831, 1.68, 8.073], [10.5159, -9.0022, 0.7568], [11.4498, -5.6289, 3.2133], [12.9721, -8.0681, 4.131], [13.8902, -6.5451, 1.6911], [5.6346, -4.1212, 0.7547], [6.5529, -0.7335, 3.1953], [8.0721, -3.1941, 4.122], [9.0018, -1.6859, 1.6881], [5.6315, 0.7586, 0.7572], [16.3602, -5.5979, 3.1875], [8.0672, 1.6911, 4.1218], [9.0192, 3.1901, 1.6709], [15.3878, -8.9947, 5.6314], [16.3285, -5.6315, 8.067], [17.8301, -8.0778, 8.9999], [18.7537, -6.5692, 6.561], [15.3901, -4.1305, 0.764], [16.3198, -0.7645, 3.1897], [17.8261, -3.1896, 4.1275], [18.7589, -1.6881, 1.6812], [10.5161, -4.1275, 0.7589], [11.4297, -0.7402, 3.1901], [12.947, -3.1588, 4.1614], [13.8803, -1.6921, 1.6909], [10.5234, -4.1282, 5.6283], [11.4403, -0.7591, 8.0703], [12.9487, -3.198, 8.9945], [13.8865, -1.6924, 6.5693], [10.5086, 0.7494, 0.7496], [11.4439, 4.1259, 3.1943], [12.9532, 1.6846, 4.1259], [13.8852, 3.1941, 1.6848], [10.5129, 0.7567, 5.6356], [21.2054, -5.6375, 8.0842], [12.9458, 1.6803, 8.9985], [13.8845, 3.1944, 6.5661], [10.5159, 5.6357, 0.7539], [21.1985, -0.7603, 3.1867], [12.9535, 6.5665, 4.1254], [4.1215, -1.6747, 1.6871], [20.2728, -4.1245, 5.6377], [21.2061, -0.757, 8.0734], [22.7136, -3.2061, 9.0252], [23.6401, -1.6869, 6.5649], [15.3619, -4.1565, 5.6027], [16.3206, -0.7622, 8.0644], [17.8237, -3.1977, 8.9973], [18.7562, -1.6948, 6.5615], [15.3944, 0.7539, 0.7568], [16.3259, 4.1253, 3.1944], [17.8432, 1.687, 4.1216], [8.9986, -6.5725, 1.6802], [15.3967, 0.7546, 5.6345], [16.324, 4.1216, 8.0719], [17.8323, 1.6881, 9.0024], [18.7847, 3.195, 6.5534], [15.3916, 5.632, 5.6321], [26.0784, -0.7563, 8.0692], [17.8283, 6.5603, 9.0026], [9.0028, -1.6899, 6.5601], [20.2764, 0.7568, 5.6316], [21.209, 4.1214, 8.0679], [22.7082, 1.6709, 9.019], [13.9198, -6.5713, 6.6017]]}}, {"defect": "Pt vacancy", "stoichiometric": {"effective formation energy, eV": {"r²SCAN": 1.56, "PBEsol": 1.56, "RPBE": 1.41}, "log10 of its share of the sites at 400 °C": {"r²SCAN": -11.0, "PBEsol": -11.0, "RPBE": -9.9}}, "0.2 at.% more Al": {"effective formation energy, eV": {"r²SCAN": 0.34, "PBEsol": 0.41, "RPBE": 0.33}, "log10 of its share of the sites at 400 °C": {"r²SCAN": -4.3, "PBEsol": -4.8, "RPBE": -4.2}}, "0.2 at.% more Pt": {"effective formation energy, eV": {"r²SCAN": 2.33, "PBEsol": 2.33, "RPBE": 2.11}, "log10 of its share of the sites at 400 °C": {"r²SCAN": -15.3, "PBEsol": -15.3, "RPBE": -13.6}}, "r²SCAN relaxation volume": -4.2, "in r²SCAN": {"parts": [{"part": "Pt vacancy", "neighbours": {"Al": "1 at 2.52, 3 at 2.55, 3 at 2.63", "Pt": "3 at 2.92, 3 at 2.97"}, "neighbours in the perfect cell": {"Al": "6 at 2.61, 1 at 2.63", "Pt": "6 at 3.02"}, "neighbours' mean Bader charges": {"Al": 2.15, "Pt": -2.5}}]}, "structure": {"elements, in order": "Al64Pt63", "positions": [[13.876, -5.6421, 4.1169], [3.2242, 0.7572, 1.6648], [11.4238, -6.5349, 0.757], [20.2755, 1.6653, 3.2242], [8.9962, -0.7644, 4.1245], [8.0828, -4.1248, 1.6774], [6.5536, -1.6813, 0.756], [15.3925, 6.5588, 3.2018], [8.9951, 4.122, 4.1164], [8.0834, 0.7592, 1.6802], [6.5615, 3.2045, 0.7567], [5.6424, 1.6755, 3.1998], [18.7686, -5.6614, 9.0097], [8.0847, 0.7619, 6.5691], [16.3191, -6.5627, 5.6445], [25.1613, 1.6792, 8.0823], [18.7688, -0.7495, 4.0975], [8.0822, 5.6429, 1.6791], [16.3284, -1.6743, 0.7621], [15.4038, -3.1988, 3.1967], [13.8758, -0.7638, 4.122], [12.9589, -4.1163, 1.6758], [11.4394, -1.6755, 0.7592], [10.5158, -3.1974, 3.2044], [13.8564, -0.7494, 9.0098], [12.9558, -4.1146, 6.5602], [11.4383, -1.677, 5.6429], [20.2801, 6.569, 8.0845], [13.8765, 4.1174, 4.1176], [12.9598, 0.7608, 1.6786], [11.4378, 3.2006, 0.7608], [10.5198, 1.6786, 3.2006], [13.8752, 4.1146, 8.9941], [12.9516, 0.7645, 6.5717], [11.4369, 3.1896, 5.6415], [10.4905, 1.6365, 8.1227], [13.8731, 8.994, 4.1156], [12.9485, 5.6417, 1.6775], [11.3956, 8.1229, 0.7308], [10.5236, 6.5716, 3.1922], [23.643, -0.7628, 8.9946], [12.9612, 5.6335, 6.5589], [21.1956, -1.6761, 5.6342], [20.2743, -3.2053, 8.0778], [18.7538, -0.7645, 8.9947], [17.84, -4.1209, 6.558], [16.3171, -1.6782, 5.6383], [15.3973, -3.2012, 8.081], [18.7529, 4.1158, 4.1142], [17.8826, 0.7313, 1.6361], [16.3304, 3.1923, 0.7645], [15.4006, 1.6775, 3.1895], [18.7538, 4.1244, 8.9962], [17.837, 0.7559, 6.5537], [16.3179, 3.2018, 5.6333], [15.3935, 1.6775, 8.0831], [18.8186, 9.0591, 9.0588], [17.8383, 5.6477, 6.5646], [16.324, 8.0792, 5.6479], [15.4071, 6.5648, 8.0792], [23.6401, 4.1166, 8.9953], [22.7227, 0.7566, 6.5617], [21.1938, 3.1997, 5.6426], [20.2774, 1.6802, 8.0835], [11.438, -5.637, 3.1942], [12.9534, -8.0802, 4.1224], [13.8816, -6.5648, 1.6789], [5.6327, -4.1286, 0.7569], [6.5622, -0.7595, 3.1952], [8.0725, -3.1953, 4.1233], [8.9985, -1.6828, 1.6825], [5.6466, 0.7591, 0.7481], [16.3183, -5.6396, 3.1955], [8.0731, 1.6827, 4.1253], [9.0012, 3.1942, 1.6831], [15.3942, -9.0096, 5.6363], [16.3332, -5.647, 8.0759], [17.868, -8.0841, 9.0343], [18.7647, -6.5671, 6.5606], [15.3953, -4.1236, 0.7499], [16.3198, -0.7535, 3.1919], [17.835, -3.185, 4.1121], [18.7939, -1.6501, 1.6749], [10.5073, -4.1123, 0.7592], [11.4422, -0.7579, 3.1943], [12.9548, -3.1997, 4.1196], [13.8844, -1.6857, 1.6828], [10.5089, -4.1231, 5.635], [11.4337, -0.7244, 8.1089], [12.9508, -3.1983, 9.0054], [13.8714, -1.6831, 6.5742], [10.5141, 0.755, 0.755], [11.4402, 4.1231, 3.1985], [12.9577, 1.681, 4.1231], [13.8821, 3.1986, 1.6813], [10.5123, 0.7517, 5.6321], [21.1947, -5.6413, 8.0669], [12.8757, 1.6849, 9.0639], [13.8829, 3.1824, 6.5774], [10.5109, 5.632, 0.7529], [21.2025, -0.6954, 3.1154], [12.9414, 6.5772, 4.1238], [4.1179, -1.6922, 1.6764], [20.2751, -4.1264, 5.6306], [21.2008, -0.7604, 8.0763], [22.7136, -3.1968, 8.9996], [23.6418, -1.6866, 6.5637], [15.3941, -4.1242, 5.6349], [16.3147, -0.7535, 8.0719], [17.8309, -3.2037, 9.0055], [18.7647, -1.6874, 6.5556], [15.3913, 0.753, 0.7519], [16.3361, 4.1238, 3.1827], [17.8259, 1.6761, 4.1177], [9.0628, -6.6429, 1.6845], [15.3897, 0.7568, 5.6329], [16.3231, 4.1234, 8.0727], [17.8354, 1.6823, 8.9987], [18.7587, 3.1951, 6.562], [15.3896, 5.6304, 5.6303], [26.1005, -0.7493, 8.0834], [17.8424, 6.5821, 9.0097], [9.0099, -1.6759, 6.5821], [20.2774, 0.7481, 5.6466], [21.2009, 4.1251, 8.0731], [22.7125, 1.683, 9.0013], [13.8786, -6.5637, 6.5591]]}}, {"defect": "Al on Pt's site", "stoichiometric": {"effective formation energy, eV": {"r²SCAN": 2.43, "PBEsol": 2.29, "RPBE": 2.16}, "log10 of its share of the sites at 400 °C": {"r²SCAN": -16.1, "PBEsol": -15.1, "RPBE": -14.1}}, "0.2 at.% more Al": {"effective formation energy, eV": {"r²SCAN": 0.0, "PBEsol": 0.0, "RPBE": 0.0}, "log10 of its share of the sites at 400 °C": {"r²SCAN": -2.7, "PBEsol": -2.7, "RPBE": -2.7}}, "0.2 at.% more Pt": {"effective formation energy, eV": {"r²SCAN": 3.98, "PBEsol": 3.85, "RPBE": 3.56}, "log10 of its share of the sites at 400 °C": {"r²SCAN": -24.7, "PBEsol": -23.7, "RPBE": -21.6}}, "r²SCAN relaxation volume": 3.5, "in r²SCAN": {"parts": [{"part": "Al on Pt's site", "neighbours": {"Al": "1 at 2.66, 3 at 2.73, 3 at 2.82", "Pt": "3 at 2.84, 3 at 2.86"}}]}, "structure": {"elements, in order": "Al65Pt63", "positions": [[13.8845, -5.6338, 4.1254], [3.3473, 0.7667, 1.7382], [11.4973, -6.412, 0.7668], [20.285, 1.7381, 3.3473], [8.9918, -0.7675, 4.109], [8.093, -4.1432, 1.6767], [6.5706, -1.6923, 0.757], [15.4041, 6.5448, 3.2007], [8.9965, 4.1354, 4.1008], [8.0913, 0.757, 1.6802], [6.5706, 3.2115, 0.7559], [5.6692, 1.6887, 3.2063], [18.7809, -5.6419, 8.9934], [8.0874, 0.7595, 6.5536], [16.3176, -6.5585, 5.6357], [25.175, 1.6855, 8.082], [18.7526, -0.7374, 4.1172], [8.0821, 5.6567, 1.6855], [16.3127, -1.6718, 0.7595], [15.3948, -3.2007, 3.2007], [13.8599, -0.7626, 4.1354], [12.9654, -4.09, 1.6887], [11.4393, -1.6679, 0.7571], [10.5151, -3.1886, 3.2116], [13.8763, -0.7658, 9.0218], [12.9598, -4.1235, 6.5584], [11.4446, -1.6771, 5.6568], [20.2778, 6.5536, 8.0875], [13.8758, 4.1166, 4.1166], [12.9479, 0.7618, 1.6823], [11.4414, 3.1887, 0.7619], [10.521, 1.6822, 3.1888], [13.8781, 4.1202, 8.9888], [12.9433, 0.7521, 6.5835], [11.4372, 3.2145, 5.6131], [10.5166, 1.7225, 7.9367], [13.8793, 8.9888, 4.119], [12.9738, 5.6129, 1.6781], [11.4817, 7.9365, 0.7576], [10.5112, 6.5834, 3.1842], [23.6272, -0.7674, 8.9917], [12.9598, 5.645, 6.5448], [21.195, -1.6663, 5.6161], [20.2753, -3.1887, 8.0669], [18.7554, -0.763, 8.9962], [17.8344, -4.1059, 6.5496], [16.3087, -1.6839, 5.6533], [15.4125, -3.2096, 8.0752], [18.7479, 4.1189, 4.1202], [17.6958, 0.7574, 1.7225], [16.3426, 3.1842, 0.7522], [15.3722, 1.678, 3.2146], [18.7508, 4.1089, 8.9918], [17.826, 0.757, 6.5705], [16.3039, 3.2006, 5.645], [15.3752, 1.6767, 8.0929], [18.6998, 8.9409, 8.9409], [17.834, 5.6309, 6.5568], [16.3159, 8.0749, 5.631], [15.3901, 6.5568, 8.0749], [23.6536, 4.1007, 8.9966], [22.7298, 0.7559, 6.5706], [21.2069, 3.2062, 5.6692], [20.2753, 1.6801, 8.0913], [10.4739, -9.0445, 0.7148], [11.4417, -5.6175, 3.2234], [12.9825, -8.0766, 4.1417], [13.9008, -6.5358, 1.6825], [5.6545, -4.1407, 0.7536], [6.5616, -0.7619, 3.1938], [8.0753, -3.211, 4.1146], [8.9973, -1.6851, 1.6797], [5.6641, 0.7592, 0.7431], [16.3243, -5.629, 3.1979], [8.0849, 1.6826, 4.1189], [8.9976, 3.1983, 1.6819], [15.4032, -9.0015, 5.6384], [16.3492, -5.6595, 8.0839], [17.9565, -8.115, 9.0458], [18.7477, -6.5357, 6.5298], [15.3975, -4.115, 0.7576], [16.2889, -0.7706, 3.2234], [17.843, -3.169, 4.0996], [18.8049, -1.5616, 1.6441], [10.5022, -4.0952, 0.7592], [11.441, -0.7616, 3.1984], [12.9571, -3.194, 4.1302], [13.878, -1.6743, 1.6826], [10.5168, -4.1207, 5.6442], [11.4032, -0.7132, 8.1979], [12.9826, -3.2294, 8.9885], [13.8587, -1.6752, 6.5902], [10.5153, 0.7561, 0.7562], [11.4377, 4.128, 3.1905], [12.9496, 1.6785, 4.1281], [13.8871, 3.1904, 1.6786], [10.5259, 0.7391, 5.6128], [21.2037, -5.6136, 8.0497], [12.8048, 1.6701, 9.1187], [13.867, 3.1766, 6.576], [10.4982, 5.6125, 0.7668], [21.1885, -0.6404, 3.0454], [12.9357, 6.576, 4.1079], [4.1457, -1.7095, 1.6854], [20.2719, -4.1046, 5.6185], [21.1979, -0.7619, 8.0741], [22.7119, -3.1976, 8.9972], [23.6329, -1.6839, 6.5482], [15.3973, -4.1211, 5.638], [16.313, -0.7604, 8.0805], [17.8397, -3.2053, 8.9988], [18.7579, -1.6786, 6.5538], [15.3717, 0.7667, 0.7391], [16.3351, 4.1078, 3.1766], [17.8089, 1.6853, 4.1456], [9.1188, -6.7138, 1.6701], [15.3775, 0.7536, 5.6546], [16.3074, 4.1146, 8.0753], [17.8332, 1.6796, 8.9973], [18.7563, 3.1937, 6.5616], [15.3919, 5.6328, 5.6328], [26.0661, -0.7498, 8.0634], [17.8225, 6.5479, 9.0094], [9.0094, -1.6958, 6.548], [20.2775, 0.743, 5.664], [21.2009, 4.1188, 8.0849], [22.7166, 1.6818, 8.9976], [13.8893, -6.5612, 6.5651]]}}, {"defect": "Pt on Al's site", "stoichiometric": {"effective formation energy, eV": {"r²SCAN": 1.55, "PBEsol": 1.56, "RPBE": 1.4}, "log10 of its share of the sites at 400 °C": {"r²SCAN": -11.3, "PBEsol": -11.3, "RPBE": -10.2}}, "0.2 at.% more Al": {"effective formation energy, eV": {"r²SCAN": 3.98, "PBEsol": 3.85, "RPBE": 3.57}, "log10 of its share of the sites at 400 °C": {"r²SCAN": -24.7, "PBEsol": -23.7, "RPBE": -21.6}}, "0.2 at.% more Pt": {"effective formation energy, eV": {"r²SCAN": 0.0, "PBEsol": 0.0, "RPBE": 0.0}, "log10 of its share of the sites at 400 °C": {"r²SCAN": -2.7, "PBEsol": -2.7, "RPBE": -2.7}}, "r²SCAN relaxation volume": 4.2, "in r²SCAN": {"parts": [{"part": "Pt on Al's site", "neighbours": {"Pt": "3 at 2.73, 4 at 2.77", "Al": "3 at 2.89, 3 at 2.94"}, "Bader charge": -0.66, "Bader volume": 18.3}]}, "structure": {"elements, in order": "Al63Pt65", "positions": [[3.1914, 0.74, 1.6541], [11.4132, -6.5679, 0.7401], [20.2586, 1.6545, 3.1914], [8.9834, -0.7443, 4.12], [8.0799, -4.1184, 1.6804], [6.5632, -1.6684, 0.7721], [15.4023, 6.5678, 3.2018], [9.0171, 4.1216, 4.1318], [8.0695, 0.7751, 1.6882], [6.5647, 3.1923, 0.7483], [5.5769, 1.7722, 3.2213], [18.7575, -5.634, 8.9979], [8.0646, 0.7712, 6.5606], [16.2337, -6.512, 5.598], [25.1795, 1.6671, 8.0974], [18.7571, -0.7608, 4.125], [8.0977, 5.6613, 1.6666], [16.3197, -1.6947, 0.771], [15.3573, -3.2847, 3.2472], [13.8911, -0.7426, 4.1216], [12.9803, -4.1826, 1.7722], [11.4473, -1.6899, 0.7753], [10.5074, -3.1944, 3.1924], [13.8843, -0.7611, 8.9981], [13.0061, -4.1607, 6.4749], [11.4263, -1.6616, 5.6613], [20.2894, 6.5604, 8.0644], [13.878, 4.1187, 4.1188], [12.9673, 0.7503, 1.6857], [11.4451, 3.2081, 0.7505], [10.5098, 1.6857, 3.208], [13.8778, 4.1242, 8.9662], [12.9589, 0.7631, 6.5512], [11.4308, 3.2003, 5.6393], [10.5077, 1.6834, 8.0687], [13.8836, 8.9658, 4.119], [12.9594, 5.6393, 1.6714], [11.4424, 8.0687, 0.7486], [10.5223, 6.5511, 3.1995], [23.6382, -0.7757, 9.0149], [12.961, 5.6432, 6.5678], [21.1987, -1.6791, 5.6408], [20.2908, -3.1958, 8.0908], [18.7679, -0.7505, 9.0088], [17.8526, -4.0987, 6.5745], [16.3339, -1.6657, 5.6601], [15.4196, -3.1845, 8.0932], [18.7252, 4.1189, 4.1244], [17.8278, 0.7484, 1.6832], [16.3101, 3.1996, 0.763], [15.3986, 1.6717, 3.2002], [18.7742, 4.1199, 8.9833], [17.85, 0.7725, 6.5633], [16.327, 3.2018, 5.6433], [15.4, 1.6803, 8.0798], [18.7542, 8.995, 8.9951], [17.8426, 5.6405, 6.5545], [16.3135, 8.0835, 5.6405], [15.3997, 6.5544, 8.0836], [23.64, 4.1319, 9.0165], [22.7107, 0.7484, 6.5648], [21.2898, 3.2215, 5.5763], [20.2933, 1.6882, 8.0696], [10.5008, -9.0174, 0.7417], [11.3006, -5.6659, 3.1505], [12.9098, -8.2182, 4.0934], [13.8523, -6.6089, 1.5414], [5.6413, -4.1144, 0.7593], [6.5458, -0.7222, 3.2047], [8.0698, -3.187, 4.1223], [8.9992, -1.6714, 1.6941], [5.6383, 0.76, 0.7561], [16.452, -5.6195, 3.1311], [8.0549, 1.6954, 4.1398], [9.0266, 3.1845, 1.6724], [15.3809, -8.9988, 5.6375], [16.3392, -5.6324, 8.0848], [17.8353, -8.0738, 9.0104], [18.7392, -6.563, 6.5574], [15.3963, -4.1376, 0.7601], [16.3167, -0.779, 3.196], [17.8441, -3.1791, 4.127], [18.7695, -1.683, 1.6855], [10.5157, -4.1209, 0.7604], [11.4317, -0.7329, 3.1849], [12.8908, -3.0675, 4.1394], [13.8988, -1.7047, 1.6956], [10.519, -4.1214, 5.6217], [11.4444, -0.7487, 8.076], [12.9553, -3.2013, 8.9798], [13.8861, -1.6741, 6.5799], [10.5158, 0.7563, 0.7564], [11.4433, 4.1226, 3.1954], [12.9548, 1.6839, 4.1228], [13.8819, 3.1955, 1.6841], [10.5025, 0.7613, 5.6355], [21.1946, -5.6366, 8.0656], [12.9416, 1.6698, 8.9851], [13.8838, 3.1951, 6.5557], [10.5206, 5.6355, 0.7432], [21.1881, -0.774, 3.1824], [12.9541, 6.5556, 4.1245], [4.1226, -1.6935, 1.6762], [20.2777, -4.1176, 5.6447], [21.2125, -0.7596, 8.088], [22.723, -3.2131, 9.0367], [23.6404, -1.6891, 6.5719], [15.4617, -4.0569, 5.7025], [16.3386, -0.7374, 8.0922], [17.8516, -3.1799, 9.0217], [18.781, -1.6668, 6.5794], [15.3944, 0.7433, 0.7611], [16.3151, 4.1247, 3.1949], [17.8249, 1.6764, 4.1225], [8.9847, -6.5767, 1.6696], [15.404, 0.7595, 5.6413], [16.3308, 4.1219, 8.0701], [17.8469, 1.6939, 8.9995], [18.796, 3.2048, 6.5459], [15.3956, 5.6364, 5.6364], [26.081, -0.7647, 8.0792], [17.8385, 6.5627, 8.9943], [8.9945, -1.6798, 6.5628], [20.2783, 0.7564, 5.6385], [21.2137, 4.1395, 8.0549], [22.7031, 1.6728, 9.0261], [13.8982, -6.6272, 6.6916], [13.8578, -5.662, 4.0968]]}}, {"defect": "Al on Pt's site and Pt interstitial, which the Al interstitial can turn into", "stoichiometric": {"effective formation energy, eV": {"r²SCAN": 4.68, "PBEsol": 4.66, "RPBE": 4.19}, "log10 of its share of the sites at 400 °C": {"r²SCAN": -31.3, "PBEsol": -31.1, "RPBE": -27.6}}, "0.2 at.% more Al": {"effective formation energy, eV": {"r²SCAN": 3.46, "PBEsol": 3.51, "RPBE": 3.11}, "log10 of its share of the sites at 400 °C": {"r²SCAN": -24.6, "PBEsol": -24.9, "RPBE": -21.9}}, "0.2 at.% more Pt": {"effective formation energy, eV": {"r²SCAN": 5.45, "PBEsol": 5.43, "RPBE": 4.89}, "log10 of its share of the sites at 400 °C": {"r²SCAN": -35.6, "PBEsol": -35.4, "RPBE": -31.4}}, "r²SCAN relaxation volume": 25.5, "in r²SCAN": {"parts": [{"part": "Al on Pt's site", "neighbours": {"Pt": "1 at 2.31, 3 at 2.68", "Al": "1 at 2.50, 3 at 2.68"}}, {"part": "Pt interstitial", "neighbours": {"Al": "3 at 2.28, 1 at 2.31", "Pt": "3 at 2.75"}}], "the parts' distances from each other, from an antisite's lattice site": [1.97]}, "structure": {"elements, in order": "Al65Pt64", "positions": [[13.8618, -5.6565, 4.1027], [3.6983, 0.5055, 1.8071], [11.5667, -6.0603, 0.5051], [20.0237, 1.8075, 3.6983], [8.98, -0.7465, 4.1086], [8.0625, -4.1293, 1.6835], [6.5887, -1.7038, 0.7468], [15.41, 6.5201, 3.2107], [8.9891, 4.1386, 4.0982], [8.1169, 0.7747, 1.6918], [6.6173, 3.2417, 0.7382], [5.6994, 1.7258, 3.2185], [18.7738, -5.6312, 8.9958], [8.0966, 0.7603, 6.5599], [16.3229, -6.5564, 5.6352], [25.1857, 1.6891, 8.0906], [18.755, -0.7445, 4.1277], [8.0907, 5.6672, 1.6891], [16.319, -1.6625, 0.7602], [15.3945, -3.1955, 3.2028], [13.8575, -0.7701, 4.1386], [12.9778, -4.0596, 1.7258], [11.4512, -1.6421, 0.7746], [10.4974, -3.1418, 3.2418], [13.887, -0.7632, 9.0145], [12.962, -4.124, 6.5637], [11.4484, -1.6685, 5.6673], [20.2786, 6.5597, 8.0966], [13.8664, 4.1073, 4.1072], [12.9453, 0.7595, 1.6832], [11.4425, 3.1859, 0.7594], [10.5186, 1.6832, 3.186], [13.9315, 4.1341, 8.9213], [12.9418, 0.7453, 6.594], [11.4198, 3.2008, 5.562], [10.5577, 1.7414, 7.922], [13.8931, 8.9214, 4.1721], [12.9601, 5.5621, 1.6606], [11.5005, 7.9219, 0.7984], [10.5046, 6.5942, 3.1825], [23.627, -0.7792, 9.0126], [12.97, 5.651, 6.5198], [21.2019, -1.6965, 5.6293], [20.2652, -3.1704, 8.0551], [18.7607, -0.7577, 9.0013], [17.8251, -4.1086, 6.5432], [16.3025, -1.6933, 5.6505], [15.4098, -3.2159, 8.0658], [18.6805, 4.1723, 4.1341], [17.6813, 0.7984, 1.7415], [16.3533, 3.1826, 0.7454], [15.3213, 1.6607, 3.2009], [18.7719, 4.1085, 8.9799], [17.8145, 0.7469, 6.5887], [16.2791, 3.2108, 5.6509], [15.3889, 1.6836, 8.0625], [18.6407, 8.8814, 8.8815], [17.8395, 5.6355, 6.5557], [16.315, 8.0804, 5.6355], [15.3947, 6.5559, 8.0803], [23.657, 4.0982, 8.989], [22.76, 0.7383, 6.617], [21.2442, 3.2185, 5.6994], [20.293, 1.6918, 8.1169], [10.3226, -9.1957, 0.5634], [11.3761, -5.5233, 3.311], [13.0699, -8.1422, 4.2353], [13.9949, -6.4481, 1.6171], [5.6604, -4.1585, 0.7301], [6.5411, -0.7573, 3.1837], [8.054, -3.1841, 4.1186], [8.975, -1.6561, 1.6969], [5.7835, 0.7854, 0.6897], [16.3268, -5.6126, 3.2031], [8.0908, 1.6879, 4.1225], [9.0084, 3.2096, 1.6817], [15.4231, -9.0084, 5.6592], [16.35, -5.6637, 8.0782], [17.99, -8.1189, 9.0486], [18.742, -6.5362, 6.5244], [15.4184, -4.0953, 0.7507], [16.2836, -0.7762, 3.2229], [17.8374, -3.1683, 4.0955], [18.8076, -1.5286, 1.6402], [10.4489, -3.9754, 0.7854], [11.441, -0.7508, 3.2096], [12.9623, -3.1916, 4.1466], [13.8817, -1.6683, 1.6879], [10.51, -4.0999, 5.6639], [11.3994, -0.7108, 8.2305], [12.9821, -3.2348, 8.9827], [13.8548, -1.6809, 6.5908], [10.5176, 0.7584, 0.7584], [11.4242, 4.1281, 3.1813], [12.9406, 1.665, 4.1281], [13.8873, 3.1814, 1.665], [10.5255, 0.738, 5.6116], [21.1851, -5.5788, 7.9179], [12.931, 1.6823, 9.0132], [13.8665, 3.1853, 6.5338], [10.4972, 5.6115, 0.7663], [21.2004, -0.7455, 3.1714], [12.9445, 6.534, 4.1072], [4.1803, -1.841, 1.6666], [20.2485, -4.0987, 5.6005], [21.2154, -0.7841, 8.1027], [22.702, -3.2181, 9.0016], [23.6369, -1.7051, 6.5748], [15.3909, -4.1275, 5.6317], [16.32, -0.7752, 8.0794], [17.8387, -3.1983, 8.9839], [18.7432, -1.6797, 6.5607], [15.3709, 0.7664, 0.738], [16.2931, 4.1074, 3.1852], [17.6773, 1.6669, 4.1804], [9.0134, -6.5871, 1.6822], [15.3598, 0.7302, 5.6604], [16.3341, 4.1186, 8.0539], [17.8621, 1.6969, 8.975], [18.7609, 3.1837, 6.5411], [15.3984, 5.6393, 5.6391], [26.0438, -0.7477, 8.0573], [17.8165, 6.5254, 9.0114], [9.0115, -1.7018, 6.5254], [20.3036, 0.6899, 5.7833], [21.2063, 4.1223, 8.0908], [22.728, 1.6817, 9.0082], [13.9058, -6.5562, 6.5674], [11.6544, -7.8632, 1.8951]]}}, {"defect": "Al interstitial", "stoichiometric": {"effective formation energy, eV": {"r²SCAN": 5.23, "PBEsol": 5.11, "RPBE": 4.71}, "log10 of its share of the sites at 400 °C": {"r²SCAN": -34.1, "PBEsol": -33.3, "RPBE": -30.2}}, "0.2 at.% more Al": {"effective formation energy, eV": {"r²SCAN": 4.01, "PBEsol": 3.96, "RPBE": 3.62}, "log10 of its share of the sites at 400 °C": {"r²SCAN": -27.5, "PBEsol": -27.0, "RPBE": -24.5}}, "0.2 at.% more Pt": {"effective formation energy, eV": {"r²SCAN": 6.0, "PBEsol": 5.89, "RPBE": 5.41}, "log10 of its share of the sites at 400 °C": {"r²SCAN": -38.4, "PBEsol": -37.6, "RPBE": -34.0}}, "r²SCAN relaxation volume": 21.8, "in r²SCAN": {"parts": [{"part": "Al interstitial", "neighbours": {"Pt": "3 at 2.35, 1 at 2.47", "Al": "3 at 2.36"}}]}}, {"defect": "Pt interstitial", "stoichiometric": {"effective formation energy, eV": {"r²SCAN": 4.14, "PBEsol": 4.14, "RPBE": 3.69}, "log10 of its share of the sites at 400 °C": {"r²SCAN": -27.7, "PBEsol": -27.7, "RPBE": -24.4}}, "0.2 at.% more Al": {"effective formation energy, eV": {"r²SCAN": 5.35, "PBEsol": 5.29, "RPBE": 4.77}, "log10 of its share of the sites at 400 °C": {"r²SCAN": -34.4, "PBEsol": -34.0, "RPBE": -30.1}}, "0.2 at.% more Pt": {"effective formation energy, eV": {"r²SCAN": 3.36, "PBEsol": 3.36, "RPBE": 2.99}, "log10 of its share of the sites at 400 °C": {"r²SCAN": -23.4, "PBEsol": -23.4, "RPBE": -20.6}}, "r²SCAN relaxation volume": 26.6, "in r²SCAN": {"parts": [{"part": "Pt interstitial", "neighbours": {"Al": "3 at 2.26", "Pt": "1 at 2.57, 3 at 2.67"}, "Bader charge": -1.82, "Bader volume": 20.1}]}, "structure": {"elements, in order": "Al64Pt65", "positions": [[3.167, 0.7503, 1.6108], [11.4497, -6.5623, 0.7499], [20.2048, 1.6406, 3.1757], [9.0092, -0.7492, 4.1226], [8.0742, -4.1243, 1.6846], [6.5691, -1.7053, 0.7361], [15.3814, 6.5187, 3.2185], [9.0097, 4.1058, 4.1196], [8.0875, 0.7445, 1.6643], [6.5452, 3.1998, 0.7485], [5.5918, 1.2344, 2.9174], [18.7818, -5.6296, 9.0248], [8.1481, 0.7273, 6.5691], [16.6004, -6.6073, 6.0852], [25.1246, 1.6697, 8.1228], [18.7564, -0.7609, 4.1189], [8.17, 5.7306, 1.5887], [16.3196, -1.6787, 0.7614], [15.3982, -3.1884, 3.2138], [13.8945, -0.7002, 4.0982], [12.9431, -4.1041, 1.6715], [11.4425, -1.6703, 0.7528], [10.4934, -3.1759, 3.1899], [13.87, -0.7732, 8.9634], [12.949, -4.0505, 6.5921], [11.4255, -1.644, 5.6482], [20.2828, 6.5646, 8.0731], [13.8769, 4.1199, 4.1225], [12.9557, 0.762, 1.6747], [11.4377, 3.2006, 0.7617], [10.4917, 1.6868, 3.2064], [13.8853, 4.113, 9.0263], [12.9706, 0.772, 6.5474], [11.4983, 3.2212, 5.6235], [10.5545, 1.6713, 8.0926], [13.8685, 8.9558, 4.1525], [12.9582, 5.6528, 1.6975], [11.445, 8.0842, 0.7548], [10.5198, 6.558, 3.1985], [23.64, -0.7622, 9.0052], [12.9606, 5.6447, 6.5624], [21.1955, -1.6858, 5.6371], [20.2875, -3.1926, 8.0755], [18.7652, -0.7561, 8.9896], [17.8536, -4.1112, 6.5749], [16.3116, -1.7069, 5.6327], [15.3955, -3.1895, 8.0684], [18.7175, 4.1008, 4.1365], [17.8206, 0.7597, 1.6666], [16.2995, 3.1828, 0.8007], [15.3955, 1.6783, 3.1995], [18.7567, 4.1211, 8.998], [17.8434, 0.757, 6.5573], [16.3186, 3.1969, 5.6411], [15.4199, 1.6959, 8.0196], [18.7633, 9.0055, 8.9944], [17.8514, 5.6219, 6.5596], [16.3424, 8.0061, 5.6786], [15.3992, 6.5578, 8.0801], [23.5984, 4.1438, 9.0725], [22.7343, 0.7766, 6.5429], [21.1547, 3.1667, 5.6497], [20.2721, 1.6823, 8.0816], [13.4334, -5.3572, 4.1673], [10.5051, -9.0019, 0.7345], [11.2911, -5.6593, 3.1399], [12.7924, -8.2203, 4.0561], [13.8764, -6.5391, 1.7169], [5.6193, -4.0975, 0.7854], [6.6191, -0.908, 3.2193], [8.1012, -3.2253, 4.1395], [9.0008, -1.6872, 1.6666], [5.6538, 0.7072, 0.5959], [16.5582, -5.3987, 2.9589], [8.0423, 1.6772, 4.0994], [9.0359, 3.1543, 1.6522], [15.4616, -9.1656, 5.7806], [16.2987, -5.5795, 8.2272], [17.8371, -8.0635, 8.9892], [18.922, -6.5448, 6.6121], [15.3527, -4.0919, 0.7227], [16.3243, -0.7634, 3.1932], [17.8655, -3.1627, 4.1651], [18.7792, -1.6527, 1.6738], [10.5115, -4.1064, 0.7583], [11.423, -0.7247, 3.1749], [12.9058, -3.0357, 4.1052], [13.8802, -1.6707, 1.6807], [10.529, -4.1208, 5.6236], [11.4453, -0.7534, 8.0727], [12.9559, -3.1742, 9.013], [13.8888, -1.6615, 6.5495], [10.5211, 0.7504, 0.7449], [11.4352, 4.1262, 3.1937], [12.952, 1.6906, 4.1087], [13.8668, 3.197, 1.7002], [10.5371, 0.7699, 5.6294], [21.233, -5.6146, 8.0951], [12.9686, 1.6901, 8.9809], [13.8892, 3.2106, 6.566], [10.5459, 5.6457, 0.739], [21.1737, -0.7843, 3.1721], [12.9513, 6.554, 4.1257], [4.1352, -1.6699, 1.681], [20.287, -4.1204, 5.6377], [21.2088, -0.749, 8.0683], [22.7081, -3.1846, 8.9968], [23.6267, -1.6959, 6.5839], [15.4186, -4.1566, 5.6419], [16.3432, -0.7756, 8.044], [17.8514, -3.1979, 9.0066], [18.7732, -1.6775, 6.5689], [15.3923, 0.7528, 0.7655], [16.3174, 4.1188, 3.2006], [17.8179, 1.6682, 4.1224], [8.9735, -6.5793, 1.6579], [15.4094, 0.7534, 5.6287], [16.3248, 4.1257, 8.0826], [17.8374, 1.6816, 8.99], [18.7528, 3.1937, 6.5665], [15.3956, 5.6192, 5.6511], [26.1051, -0.7841, 8.1037], [17.8443, 6.5806, 8.972], [9.0244, -1.6936, 6.5621], [20.262, 0.7355, 5.6504], [21.1736, 4.1473, 8.1036], [22.6932, 1.6689, 9.0153], [13.7376, -6.4959, 6.7256], [15.0735, -6.8847, 4.4448]]}}], "run_times": ["r²SCAN relaxation of the crystal, and its stresses in each functional, in our DFT code (8 atoms): 62 s on 16 vCPUs (AMD EPYC).", "r²SCAN relaxation in our DFT code (128 atoms): 7 s on one H200.", "r²SCAN single point, with a search for lower electronic states, in our DFT code (128 atoms): 23 s on one H200.", "PBEsol single point, with a search for lower electronic states, in our DFT code (128 atoms): 15 s on one H200.", "RPBE single point, with a search for lower electronic states, in our DFT code (128 atoms): 13 s on one H200.", "r²SCAN vibrations in our DFT code, 2 runs (128 atoms): 16 s each on one H200.", "search for forms on a learned potential, 6 runs (127 to 129 atoms): 25 to 138 s each on 16 vCPUs (AMD EPYC, Intel Xeon).", "r²SCAN single points on proposed structures in our DFT code, 6 runs (127 to 129 atoms): 46 to 282 s each on 16 vCPUs (AMD EPYC, Intel Xeon).", "r²SCAN relaxation in our DFT code, 8 runs (127 to 129 atoms): 73 to 257 s each on 16 vCPUs (AMD EPYC).", "r²SCAN single point, with a search for lower electronic states, in our DFT code, 7 runs (127 to 129 atoms): 403 to 2,839 s each on 16 vCPUs (AMD EPYC, Intel Xeon).", "PBEsol single point, with a search for lower electronic states, in our DFT code, 7 runs (127 to 129 atoms): 125 to 553 s each on 16 vCPUs (AMD EPYC, Intel Xeon).", "RPBE single point, with a search for lower electronic states, in our DFT code, 7 runs (127 to 129 atoms): 125 to 669 s each on 16 vCPUs (AMD EPYC, Intel Xeon).", "r²SCAN vibrations, for some of the atoms, in our DFT code, 20 runs (127 to 129 atoms): 3,595 to 17,673 s each on 16 vCPUs (AMD EPYC, Intel Xeon, Intel Xeon 6975P-C, Intel Xeon Platinum 8488C)."]}